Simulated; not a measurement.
{"material": "amorphous As₂₁Sb₁₃Ge₆S₆₀", "family": "chalcogenide glasses", "design": {"Ge": 6, "As": 21, "Sb": 13, "Si": 0, "Ga": 0, "chalcogens": {"S": 100}}, "nominal_atomic_percent": {"As": 21, "Sb": 13, "Ge": 6, "S": 60.0}, "method": "One small cell of this glass, which a learned potential quenched from the melt. r²SCAN-D3 in the DFT code relaxed the atoms without spin, in a cell whose volume the potential had set, and HSE06 was run on the result. A gap lies between a cell's highest filled and lowest empty levels at Γ. The gap without tail states leaves about four orbitals per hundred atoms out of each band. The formation energy is from the elements' crystals, with no correction. The quench is many orders of magnitude faster than any real melt's, and the glass has no hydrogen or pores, so a deposited film may be denser or lighter. This composition may crystallise or unmix when it is really melted. In tests r²SCAN-D3 lowered the potential's resting cells by 20 to 75 meV/atom, so the potential's structures are approximate.", "check_against_measurements": "None of these values has been checked against measurements.", "atoms_in_the_cell": {"As": 17, "Ge": 5, "S": 49, "Sb": 11}, "shows_crystalline_order": false, "formation_energy_ev_per_atom": -0.151, "r2scan_gap_ev": 1.495, "r2scan_gap_without_tail_states_ev": 1.983, "hse06_gap_ev": 1.962, "hse06_gap_without_tail_states_ev": 2.542, "relaxation": {"converged": true, "steps": 10, "energy_change_ev": -1.347, "largest_force_left_ev_per_angstrom": 0.053}, "structure_from_the_learned_potential": {"cubic_cell_side_angstrom": 13.205, "positions_angstrom": {"As": [[7.154, 10.741, 6.717], [1.828, 12.99, 11.446], [13.035, 11.361, 2.89], [11.181, 2.56, 3.672], [4.811, 1.057, 8.01], [12.377, 3.434, 11.637], [6.075, 12.37, 1.653], [11.943, 1.197, 12.735], [2.556, 1.385, 5.33], [8.404, 8.724, 7.782], [2.949, 10.975, 0.642], [9.116, 4.916, 8.342], [1.259, 3.378, 2.682], [0.421, 6.39, 4.119], [12.671, 0.134, 10.596], [9.814, 11.559, 11.757], [3.818, 5.282, 4.477]], "Ge": [[9.705, 1.575, 11.892], [8.57, 2.119, 2.057], [12.033, 8.973, 1.242], [2.269, 2.3, 9.316], [6.081, 4.448, 2.041]], "S": [[0.47, 3.271, 8.638], [12.937, 1.696, 2.548], [10.745, 7.354, 2.065], [9.217, 2.707, 6.135], [7.343, 5.689, 7.09], [7.935, 1.425, 0.048], [9.794, 0.582, 3.233], [12.575, 1.064, 5.936], [2.341, 2.0, 11.563], [0.746, 9.279, 2.363], [7.483, 10.618, 1.27], [0.624, 7.417, 6.137], [5.85, 11.417, 9.594], [12.668, 4.849, 0.158], [12.048, 10.746, 4.81], [10.148, 3.62, 11.103], [2.535, 6.749, 3.304], [1.936, 7.326, 9.329], [5.235, 9.613, 6.396], [9.001, 9.824, 10.587], [4.292, 4.136, 0.737], [12.259, 8.272, 12.332], [9.128, 0.053, 10.368], [11.929, 11.268, 10.929], [9.62, 12.6, 6.956], [2.133, 12.395, 4.883], [10.537, 9.222, 7.3], [4.787, 7.69, 0.26], [5.801, 5.983, 3.639], [2.437, 9.837, 11.94], [4.866, 11.31, 3.25], [4.716, 12.167, 13.013], [3.016, 2.055, 3.211], [5.824, 8.021, 9.7], [9.4, 6.719, 9.722], [8.063, 7.274, 6.04], [1.404, 12.659, 0.444], [8.199, 10.594, 4.716], [4.035, 6.435, 6.393], [0.639, 4.188, 4.756], [10.912, 5.424, 7.062], [7.498, 5.23, 0.498], [11.225, 11.028, 1.527], [2.677, 0.249, 8.443], [10.03, 3.778, 2.12], [6.676, 2.573, 3.146], [4.79, 1.185, 5.757], [4.19, 3.191, 8.568], [2.467, 6.131, 10.914]], "Sb": [[10.796, 1.45, 7.6], [5.458, 5.621, 12.325], [11.522, 7.316, 8.525], [2.358, 7.596, 12.999], [6.614, 9.768, 11.283], [6.528, 9.489, 3.271], [4.335, 9.711, 8.698], [8.203, 0.61, 5.374], [1.882, 5.682, 7.396], [0.228, 12.015, 6.413], [10.757, 6.405, 12.988]]}}, "structure_relaxed_by_dft": {"cubic_cell_side_angstrom": 13.205, "positions_angstrom": {"As": [[7.443, 10.66, 6.659], [1.709, 12.959, 11.305], [13.09, 11.411, 2.839], [11.246, 2.522, 3.775], [4.642, 1.393, 8.324], [12.347, 3.306, 11.781], [6.101, 12.454, 1.528], [11.906, 0.99, 12.803], [2.548, 1.474, 5.5], [8.456, 8.572, 7.71], [3.13, 10.957, 0.364], [9.046, 4.746, 8.356], [1.293, 3.291, 2.717], [0.522, 6.45, 4.185], [12.536, 0.156, 10.531], [9.649, 11.647, 11.492], [3.99, 5.334, 4.681]], "Ge": [[9.702, 1.576, 11.978], [8.599, 2.148, 2.077], [12.032, 8.977, 1.259], [2.041, 2.633, 9.555], [6.066, 4.376, 2.066]], "S": [[0.36, 3.722, 8.824], [12.947, 1.607, 2.607], [10.805, 7.364, 2.16], [9.06, 2.518, 6.2], [7.312, 5.606, 7.123], [7.931, 1.362, 0.133], [9.889, 0.625, 3.241], [12.591, 1.327, 6.075], [2.003, 1.994, 11.719], [0.78, 9.336, 2.286], [7.477, 10.685, 1.152], [0.602, 7.125, 6.359], [5.398, 11.512, 9.227], [12.789, 4.795, 0.267], [12.078, 10.891, 4.775], [10.074, 3.645, 11.322], [2.601, 6.597, 3.336], [2.143, 7.091, 9.287], [5.503, 9.683, 6.073], [8.657, 10.001, 10.358], [4.357, 3.914, 0.712], [12.194, 8.268, 12.373], [8.918, 0.304, 10.315], [11.704, 11.274, 10.536], [9.937, 12.522, 7.1], [2.128, 12.455, 5.199], [10.628, 9.009, 7.287], [4.98, 7.549, 0.111], [5.83, 5.994, 3.564], [2.777, 9.788, 11.588], [4.901, 11.497, 3.194], [4.705, 12.434, 12.891], [3.074, 2.029, 3.348], [5.672, 8.105, 9.515], [9.473, 6.505, 9.739], [8.128, 7.106, 6.001], [1.364, 12.365, 0.246], [8.407, 10.578, 4.576], [4.224, 6.676, 6.43], [0.465, 4.178, 4.663], [10.833, 5.153, 7.039], [7.514, 5.186, 0.599], [11.221, 11.005, 1.56], [2.482, 0.684, 8.465], [10.087, 3.74, 2.078], [6.749, 2.55, 3.224], [4.773, 1.434, 6.069], [4.057, 3.533, 9.08], [2.453, 5.963, 11.01]], "Sb": [[10.757, 1.603, 7.741], [5.525, 5.388, 12.285], [11.555, 7.045, 8.467], [2.551, 7.66, 12.857], [6.189, 9.987, 11.023], [6.542, 9.65, 3.211], [4.235, 9.608, 8.205], [8.363, 0.254, 5.494], [2.197, 5.445, 7.404], [0.031, 12.187, 6.493], [10.854, 6.296, 13.139]]}}, "run_times": ["a learned potential's quench at 0.5 K/ps in LAMMPS, 4 melts to a run, 4 runs (400 atoms): 5,357 to 7,165 s each on 4 vCPUs (AMD EPYC, Intel Xeon).", "a learned potential's quench of 6 small cells in LAMMPS (82 atoms): 344 s on 4 vCPUs (AMD EPYC).", "r²SCAN-D3 relaxation, 6 runs (78 to 82 atoms): 92 to 172 s each on 16 vCPUs (AMD EPYC, Intel Xeon).", "r²SCAN-D3 single point, 6 runs (78 to 82 atoms): 6 to 16 s each on 16 vCPUs (AMD EPYC, Intel Xeon).", "HSE06 single point, 6 runs (78 to 82 atoms): 20 to 28 s each on 16 vCPUs (AMD EPYC)."]}